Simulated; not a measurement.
{"series": "Slip in zinc-blende SiC", "what_changes": "the fault or slip", "about": "These values are gathered from the members' own records, and the series may have further members that aren't given here. A pair of members is compared in the methods that have both. The methods disagree on it if two put it in opposite orders, each by more than any stated margin, and it's otherwise too close to tell if one is within that margin. Signs are counted likewise. A percentage is null where the mean size is within the margin. Agreement between methods doesn't show that they're right.", "quantities": [{"quantity": "the highest energy on the straight path, in mJ/m²", "methods_and_checks": ["r²SCAN relaxed a member in our DFT code, with plane waves and PAW, and any other functional is a single point on that structure, scaled to its own volume but for HSE06 and TASK. The energy of slip hasn't been checked against measurements."], "members": [{"member": "slip by 1/2[1 -1 0] on (1 1 0)", "r2SCAN": 5384.0, "HSE06": 5467.0, "PBEsol": 4879.0, "LDA": 5039.0}, {"member": "slip by 1/2[1 -1 0] on (1 1 1), in the glide set", "note": "In HSE06 our DFT code warned of excitonic_instability and small_band_overlap. That is a numerical caution on a cell with little or no gap, and not a finding.", "r2SCAN": 9350.0, "HSE06": 9784.0, "PBEsol": 8792.0, "LDA": 9104.0}, {"member": "slip by 1/2[1 -1 0] on (1 1 1), in the shuffle set", "r2SCAN": 4159.0, "HSE06": 4226.0, "PBEsol": 3716.0, "LDA": 3839.0, "r2SCAN in VASP": 4188.0}, {"member": "slip by 1/2[1 1 0] on (0 0 1)", "note": "In HSE06 our DFT code warned of excitonic_instability. That is a numerical caution on a cell with little or no gap, and not a finding.", "r2SCAN": 7641.0, "HSE06": 7872.0, "PBEsol": 6811.0, "LDA": 7062.0, "r2SCAN in VASP": 7670.0}, {"member": "slip by 1/6[1 1 -2] on (1 1 1), in the glide set", "note": "In HSE06 our DFT code warned of small_band_overlap. That is a numerical caution on a cell with little or no gap, and not a finding.", "r2SCAN": 3069.0, "HSE06": 3145.0, "PBEsol": 2910.0, "LDA": 3009.0}, {"member": "slip by 1/6[1 1 -2] on (1 1 1), in the glide set, beside an intrinsic fault, as in twinning", "note": "In HSE06 our DFT code warned of small_band_overlap. That is a numerical caution on a cell with little or no gap, and not a finding.", "r2SCAN": 3066.0, "HSE06": 3138.0, "PBEsol": 2895.0, "LDA": 2994.0}], "agreement": {"margin": 5.0, "all methods": {"on_each_member's_sign": {"agree": 6, "disagree": 0}, "on_each_pair's_order": {"agree": 14, "disagree": 0, "too_close_to_tell": 1}}, "HSE06 against r2SCAN": {"on_each_member's_sign": {"agree": 6, "disagree": 0}, "on_each_pair's_order": {"agree": 14, "disagree": 0, "too_close_to_tell": 1}, "mean_difference": 160.0, "mean_absolute_difference_as_percent_of_the_mean_size": 2.9, "mean_absolute_difference_in_changes_between_members_as_percent_of_their_mean_size": 5.0}, "PBEsol against r2SCAN": {"on_each_member's_sign": {"agree": 6, "disagree": 0}, "on_each_pair's_order": {"agree": 14, "disagree": 0, "too_close_to_tell": 1}, "mean_difference": -444.0, "mean_absolute_difference_as_percent_of_the_mean_size": 8.2, "mean_absolute_difference_in_changes_between_members_as_percent_of_their_mean_size": 9.9}, "LDA against r2SCAN": {"on_each_member's_sign": {"agree": 6, "disagree": 0}, "on_each_pair's_order": {"agree": 14, "disagree": 0, "too_close_to_tell": 1}, "mean_difference": -270.0, "mean_absolute_difference_as_percent_of_the_mean_size": 5.0, "mean_absolute_difference_in_changes_between_members_as_percent_of_their_mean_size": 7.5}, "r2SCAN in VASP against r2SCAN": {"on_each_member's_sign": {"agree": 2, "disagree": 0}, "on_each_pair's_order": {"agree": 1, "disagree": 0}, "mean_difference": 29.0, "mean_absolute_difference_as_percent_of_the_mean_size": 0.5, "mean_absolute_difference_in_changes_between_members_as_percent_of_their_mean_size": 0.0}}}, {"quantity": "the highest energy on the path that relaxes sideways, in mJ/m²", "methods_and_checks": ["r²SCAN relaxed a member in our DFT code, with plane waves and PAW, and any other functional is a single point on that structure, scaled to its own volume but for HSE06 and TASK. The energy of slip hasn't been checked against measurements."], "members": [{"member": "slip by 1/2[1 -1 0] on (1 1 1), in the glide set", "note": "In HSE06 our DFT code warned of excitonic_instability and small_band_overlap. That is a numerical caution on a cell with little or no gap, and not a finding.", "r2SCAN": 3069.0, "HSE06": 3144.0, "PBEsol": 2910.0, "LDA": 3009.0}, {"member": "slip by 1/2[1 -1 0] on (1 1 1), in the shuffle set", "r2SCAN": 3808.0, "HSE06": 3830.0, "PBEsol": 3341.0, "LDA": 3451.0, "r2SCAN in VASP": 3841.0}], "agreement": {"margin": 5.0, "all methods": {"on_each_member's_sign": {"agree": 2, "disagree": 0}, "on_each_pair's_order": {"agree": 1, "disagree": 0}}, "HSE06 against r2SCAN": {"on_each_member's_sign": {"agree": 2, "disagree": 0}, "on_each_pair's_order": {"agree": 1, "disagree": 0}, "mean_difference": 48.5, "mean_absolute_difference_as_percent_of_the_mean_size": 1.4, "mean_absolute_difference_in_changes_between_members_as_percent_of_their_mean_size": 7.2}, "PBEsol against r2SCAN": {"on_each_member's_sign": {"agree": 2, "disagree": 0}, "on_each_pair's_order": {"agree": 1, "disagree": 0}, "mean_difference": -313.0, "mean_absolute_difference_as_percent_of_the_mean_size": 9.1, "mean_absolute_difference_in_changes_between_members_as_percent_of_their_mean_size": 41.7}, "LDA against r2SCAN": {"on_each_member's_sign": {"agree": 2, "disagree": 0}, "on_each_pair's_order": {"agree": 1, "disagree": 0}, "mean_difference": -208.0, "mean_absolute_difference_as_percent_of_the_mean_size": 6.1, "mean_absolute_difference_in_changes_between_members_as_percent_of_their_mean_size": 40.2}}}]}